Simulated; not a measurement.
{"series": "The cleavage of fcc Cu, with Mo on Cu sites, 1 in 4 cells", "what_changes": "the plane", "about": "These values are gathered from the members' own records, and the series may have further members that aren't given here. A pair of members is compared in the methods that have both. The methods disagree on it if two put it in opposite orders, each by more than any stated margin, and it's otherwise too close to tell if one is within that margin. Signs are counted likewise. A percentage is null where the mean size is within the margin. Agreement between methods doesn't show that they're right.", "quantities": [{"quantity": "the change in the relaxed work of separation, in eV for each guest", "methods_and_checks": ["The work of separation is the energy to part the crystal at a cut, per unit area, and so is the sum of the two new faces' energies. The rigid one moves the two sides apart with no atom relaxed, and the traction is its slope with the opening. The relaxed work's change for each guest is the guest's energy on the new face less that in the crystal, which is the segregation energy in Rice and Wang's theory of embrittlement. A negative one weakens the crystal. The number of guests is fixed, as in a fast fracture, and every cell is neutral. r²SCAN relaxed a member in VASP 6.6.1 (a patched build), and any other functional is a single point on its structures, strained to its own lattice but for HSE06 and r²SCAN+rVV10. On the cases calculated so far, the main method missed its check against published measurements, most of them taken from abstracts or at second hand: against solutes' measured enthalpies of segregation to elements' surfaces, the sign was right in 63 of 69. The size was off by 85% (0.33 eV) at the median of 30, and typically 1.7 times the measured one, and the order was right in 87% of the pairs whose measurements differ by over 30%."], "members": [{"member": "(1 1 1)", "note": "From either of two starts, a single point for PBEsol's value kept under half the moments of the state that it repeats, so it may be another magnetic state's.", "r2SCAN": 0.01, "PBEsol": 0.26, "RPBE": 0.29, "r2SCAN+rVV10": 0.02}, {"member": "(1 0 0)", "note": "From either of two starts, a single point for PBEsol's value kept under half the moments of the state that it repeats, so it may be another magnetic state's.", "r2SCAN": 0.31, "PBEsol": 0.6, "RPBE": 0.62, "r2SCAN+rVV10": 0.3}], "agreement": {"margin": 0.03, "all methods": {"on_each_member's_sign": {"agree": 1, "disagree": 0, "too_close_to_tell": 1}, "on_each_pair's_order": {"agree": 1, "disagree": 0}}, "PBEsol against r2SCAN": {"on_each_member's_sign": {"agree": 1, "disagree": 0, "too_close_to_tell": 1}, "on_each_pair's_order": {"agree": 1, "disagree": 0}, "mean_difference": 0.27, "mean_absolute_difference_as_percent_of_the_mean_size": 168.8, "mean_absolute_difference_in_changes_between_members_as_percent_of_their_mean_size": 13.3}, "RPBE against r2SCAN": {"on_each_member's_sign": {"agree": 1, "disagree": 0, "too_close_to_tell": 1}, "on_each_pair's_order": {"agree": 1, "disagree": 0}, "mean_difference": 0.295, "mean_absolute_difference_as_percent_of_the_mean_size": 184.4, "mean_absolute_difference_in_changes_between_members_as_percent_of_their_mean_size": 10.0}, "r2SCAN+rVV10 against r2SCAN": {"on_each_member's_sign": {"agree": 1, "disagree": 0, "too_close_to_tell": 1}, "on_each_pair's_order": {"agree": 1, "disagree": 0}, "mean_difference": 0.0, "mean_absolute_difference_as_percent_of_the_mean_size": 6.3, "mean_absolute_difference_in_changes_between_members_as_percent_of_their_mean_size": 6.7}}}, {"quantity": "the change in the peak of the rigid traction, in per cent", "methods_and_checks": ["The work of separation is the energy to part the crystal at a cut, per unit area, and so is the sum of the two new faces' energies. The rigid one moves the two sides apart with no atom relaxed, and the traction is its slope with the opening. The relaxed work's change for each guest is the guest's energy on the new face less that in the crystal, which is the segregation energy in Rice and Wang's theory of embrittlement. A negative one weakens the crystal. The number of guests is fixed, as in a fast fracture, and every cell is neutral. r²SCAN relaxed a member in VASP 6.6.1 (a patched build), and any other functional is a single point on its structures, strained to its own lattice but for HSE06 and r²SCAN+rVV10. On the cases calculated so far, the main method missed its check against published measurements, most of them taken from abstracts or at second hand: against solutes' measured enthalpies of segregation to elements' surfaces, the sign was right in 63 of 69. The size was off by 85% (0.33 eV) at the median of 30, and typically 1.7 times the measured one, and the order was right in 87% of the pairs whose measurements differ by over 30%."], "members": [{"member": "(1 1 1)", "note": "From either of two starts, a single point for PBEsol's value kept under half the moments of the state that it repeats, so it may be another magnetic state's.", "r2SCAN": 2.4, "PBEsol": 6.7, "RPBE": 8.8, "r2SCAN+rVV10": 2.6}, {"member": "(1 0 0)", "note": "From either of two starts, a single point for PBEsol's value kept under half the moments of the state that it repeats, so it may be another magnetic state's.", "r2SCAN": 6.3, "PBEsol": 9.0, "RPBE": 12.5, "r2SCAN+rVV10": 6.4}], "agreement": {"margin": 1.0, "all methods": {"on_each_member's_sign": {"agree": 2, "disagree": 0}, "on_each_pair's_order": {"agree": 1, "disagree": 0}}, "PBEsol against r2SCAN": {"on_each_member's_sign": {"agree": 2, "disagree": 0}, "on_each_pair's_order": {"agree": 1, "disagree": 0}, "mean_difference": 3.5, "mean_absolute_difference_as_percent_of_the_mean_size": 80.5, "mean_absolute_difference_in_changes_between_members_as_percent_of_their_mean_size": 41.0}, "RPBE against r2SCAN": {"on_each_member's_sign": {"agree": 2, "disagree": 0}, "on_each_pair's_order": {"agree": 1, "disagree": 0}, "mean_difference": 6.3, "mean_absolute_difference_as_percent_of_the_mean_size": 144.8, "mean_absolute_difference_in_changes_between_members_as_percent_of_their_mean_size": 5.1}, "r2SCAN+rVV10 against r2SCAN": {"on_each_member's_sign": {"agree": 2, "disagree": 0}, "on_each_pair's_order": {"agree": 1, "disagree": 0}, "mean_difference": 0.15, "mean_absolute_difference_as_percent_of_the_mean_size": 3.4, "mean_absolute_difference_in_changes_between_members_as_percent_of_their_mean_size": 2.6}}}]}